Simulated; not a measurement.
{"material": "amorphous Si₄₉Al₂₈Ta₁₃Sc₁₀ oxynitride with 6% N", "family": "silicate, aluminate and oxynitride glasses", "design": {"Al": 28, "Mg": 0, "Sr": 0, "La": 0, "Y": 0, "Sc": 10, "Ta": 13, "Ti": 0, "nitrogen": 6}, "nominal_atomic_percent": {"Si": 17.37, "Al": 9.93, "Ta": 4.61, "Sc": 3.55, "O": 60.67, "N": 3.87}, "method": "One small cell of this glass, which a learned potential quenched from the melt. r²SCAN in the DFT code relaxed the atoms without spin, in a cell whose volume the potential had set, and HSE06 was run on the result. A gap lies between a cell's highest filled and lowest empty levels at Γ, so tail and defect states count. The formation energy is from the elements' crystals and O₂ and N₂ molecules, with no correction. The quench is many orders of magnitude faster than any real melt's, and the glass has no hydrogen or pores, so a deposited film may be denser or lighter. This composition may crystallise, unmix or lose nitrogen when it is really melted.", "check_against_measurements": "None of these values has been checked against measurements.", "atoms_in_the_cell": {"Al": 8, "N": 3, "O": 50, "Sc": 3, "Si": 14, "Ta": 4}, "shows_crystalline_order": false, "formation_energy_ev_per_atom": -2.897, "r2scan_gap_ev": 3.768, "hse06_gap_ev": 4.82, "relaxation": {"converged": true, "steps": 11, "energy_change_ev": -0.256, "largest_force_left_ev_per_angstrom": 0.047}, "structure_from_the_learned_potential": {"cubic_cell_side_angstrom": 10.465, "positions_angstrom": {"Al": [[0.307, 4.945, 8.242], [9.452, 1.281, 1.753], [4.307, 7.151, 4.598], [2.27, 2.335, 5.466], [9.22, 5.972, 4.659], [2.102, 0.725, 8.078], [4.008, 9.26, 8.371], [5.696, 8.679, 2.057]], "N": [[6.886, 6.601, 8.388], [7.999, 6.835, 0.294], [3.275, 8.69, 4.541]], "O": [[1.435, 3.102, 4.258], [5.469, 8.358, 0.374], [10.17, 10.337, 0.795], [2.945, 0.771, 4.954], [1.739, 5.891, 8.265], [6.065, 0.87, 0.09], [5.421, 2.254, 8.433], [1.265, 1.805, 6.912], [8.546, 2.031, 0.186], [8.295, 9.379, 9.555], [3.311, 7.875, 9.007], [7.477, 8.721, 2.164], [9.625, 4.42, 4.119], [10.294, 2.67, 2.214], [1.11, 4.94, 2.447], [7.824, 6.345, 5.728], [6.316, 3.233, 1.187], [10.362, 7.116, 5.326], [3.688, 3.002, 6.247], [8.336, 6.65, 3.238], [3.318, 5.863, 4.012], [0.913, 7.902, 9.93], [0.071, 3.73, 9.564], [0.843, 9.604, 5.461], [9.362, 1.705, 5.585], [0.808, 0.208, 9.019], [10.048, 8.759, 7.529], [3.001, 7.657, 2.02], [7.692, 1.254, 2.321], [5.72, 9.234, 8.242], [6.415, 9.915, 4.313], [9.143, 2.109, 8.125], [5.497, 7.474, 3.325], [2.868, 9.866, 7.089], [7.927, 4.216, 9.45], [3.646, 0.488, 9.099], [9.509, 6.093, 8.561], [8.697, 9.158, 5.288], [4.005, 2.486, 0.283], [4.584, 2.26, 2.926], [6.076, 4.657, 6.694], [1.655, 9.736, 2.507], [4.235, 4.648, 1.788], [10.029, 8.024, 1.955], [6.226, 1.824, 5.398], [9.737, 0.064, 3.157], [4.37, 9.862, 2.409], [10.416, 3.999, 6.8], [5.465, 7.146, 5.963], [2.518, 5.94, 0.247]], "Sc": [[8.197, 0.563, 4.469], [7.135, 8.031, 4.443], [4.898, 0.705, 4.042]], "Si": [[8.156, 5.854, 9.364], [0.339, 3.736, 3.283], [9.094, 3.065, 9.448], [10.085, 2.432, 6.799], [7.069, 1.844, 0.959], [8.472, 7.446, 1.809], [10.099, 8.585, 5.903], [0.095, 9.529, 2.179], [3.033, 9.007, 2.867], [2.155, 6.871, 9.459], [6.569, 6.22, 6.759], [4.727, 3.149, 1.617], [4.783, 1.51, 9.737], [2.433, 9.755, 5.487]], "Ta": [[6.746, 8.26, 9.509], [10.201, 9.226, 9.354], [5.46, 2.914, 6.67], [2.766, 5.764, 2.168]]}}, "structure_relaxed_by_dft": {"cubic_cell_side_angstrom": 10.465, "positions_angstrom": {"Al": [[0.343, 4.938, 8.231], [9.481, 1.291, 1.683], [4.325, 7.19, 4.604], [2.199, 2.413, 5.478], [9.229, 5.921, 4.644], [2.069, 0.71, 8.048], [3.992, 9.242, 8.386], [5.742, 8.621, 2.019]], "N": [[6.93, 6.634, 8.36], [8.096, 6.904, 0.259], [3.421, 8.836, 4.517]], "O": [[1.444, 3.103, 4.172], [5.548, 8.308, 0.335], [10.193, 10.326, 0.743], [2.913, 0.847, 5.027], [1.795, 5.856, 8.281], [6.046, 0.885, 0.056], [5.236, 2.388, 8.551], [1.221, 1.792, 6.91], [8.526, 2.06, 0.16], [8.293, 9.438, 9.466], [3.343, 7.847, 9.044], [7.514, 8.702, 2.203], [9.549, 4.332, 4.132], [10.283, 2.716, 2.131], [1.008, 5.042, 2.512], [7.845, 6.382, 5.706], [6.252, 3.207, 1.202], [10.42, 7.031, 5.299], [3.494, 3.222, 6.339], [8.394, 6.636, 3.218], [3.252, 5.954, 4.07], [0.901, 7.879, 9.883], [0.069, 3.72, 9.533], [0.889, 9.536, 5.412], [9.332, 1.703, 5.572], [0.764, 0.2, 8.964], [10.104, 8.67, 7.481], [3.06, 7.637, 2.048], [7.727, 1.212, 2.263], [5.696, 9.233, 8.189], [6.52, 9.961, 4.348], [9.067, 2.143, 8.098], [5.525, 7.47, 3.332], [2.854, 9.832, 7.094], [7.927, 4.262, 9.461], [3.599, 0.477, 9.115], [9.544, 6.085, 8.521], [8.787, 9.11, 5.226], [3.909, 2.369, 0.445], [4.681, 2.14, 3.019], [6.137, 4.662, 6.663], [1.725, 9.766, 2.471], [4.102, 4.51, 1.95], [10.085, 8.053, 1.984], [5.871, 1.79, 5.64], [9.847, 0.126, 3.109], [4.453, 9.847, 2.342], [10.429, 3.992, 6.786], [5.47, 7.152, 5.969], [2.489, 5.944, 0.319]], "Sc": [[8.316, 0.475, 4.412], [7.181, 8.01, 4.393], [4.894, 0.583, 4.147]], "Si": [[8.2, 5.891, 9.354], [0.289, 3.746, 3.258], [9.074, 3.099, 9.427], [10.028, 2.439, 6.798], [7.06, 1.847, 0.943], [8.535, 7.456, 1.8], [10.161, 8.504, 5.853], [0.162, 9.558, 2.133], [3.11, 9.021, 2.815], [2.173, 6.837, 9.488], [6.592, 6.236, 6.734], [4.696, 3.058, 1.729], [4.701, 1.515, 9.81], [2.459, 9.796, 5.473]], "Ta": [[6.775, 8.3, 9.431], [10.194, 9.188, 9.284], [5.251, 3.034, 6.782], [2.713, 5.736, 2.243]]}}, "run_times": ["a learned potential's quench at 7 K/ps in LAMMPS, 4 melts to a run, 4 runs (400 to 401 atoms): 3,809 to 6,083 s each on 4 vCPUs (AMD EPYC).", "a learned potential's quench of 6 small cells in LAMMPS (82 atoms): 232 s on 4 vCPUs (AMD EPYC).", "r²SCAN relaxation, 6 runs (81 to 82 atoms): 24 to 128 s each on 16 vCPUs (AMD EPYC, Intel Xeon).", "r²SCAN single point, 6 runs (81 to 82 atoms): 7 to 21 s each on 16 vCPUs (AMD EPYC, Intel Xeon).", "HSE06 single point, 6 runs (81 to 82 atoms): 21 to 29 s each on 16 vCPUs (Intel Xeon)."]}